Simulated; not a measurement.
{"property": "nucleation of a metal on a surface: a small cluster, flat against heaped", "metal": "Mn", "atoms": 6, "substrate": "Ir(111)", "series": ["Mn clusters on Ir(111), by the number of atoms", "Clusters of 6 atoms on Ir(111), by the metal", "Clusters of 6 Mn atoms, by the substrate"], "slab": "The slab was cut from the bulk crystal, and its lowest 32 atoms are held. Its cell has 64 atoms.", "method": "Plane-wave PAW DFT, with a dipole correction, a 3×3 k-mesh and 0.15 eV of Gaussian smearing, from which the energies are extrapolated to none. r²SCAN+rVV10 (cutoff 570 eV) chose the structures. RPBE (420 eV) and PBEsol (420 eV) relaxed those again wherever they give a value, with no wider search. Each of these has its own lattice constant. In the DFT code each final energy had a search for lower electronic states with collinear spins, which doesn't try every magnetic order. There is no spin–orbit, zero-point or thermal term, and no vibrations were calculated. The free atom is in each method's lowest state, which needn't be the real atom's.", "search": "The learned potentials PET-MAD-S v1.6.0 and PET-OMat-S v1.0.0 (with D3) relaxed 200 random, grown and altered starts, and any that split or came within 4.3 Å of its periodic image was dropped. r²SCAN+rVV10 at 450 eV on a 2×2 k-mesh shifted off Γ began to relax 23 of their low structures, and went on with 8, of which 2 had the full settings. A potential also chose some of the relaxations' steps, but every structure here ends on DFT's own forces (at most 0.06 eV/Å, or 0.08 in the other relaxed methods).", "definitions": "A cluster is heaped if an atom sits on top of others, or stands over 1.2 Å above one and clearly further from the slab, so an upright one counts. Any other is called flat, and can be tilted, puckered or even three-dimensional. Either may be a saddle. One under which a bond of the slab has parted counts apart, as reacted. Reactions, alloying and defects weren't searched for. But for their difference, the energies are of the lower of flat and heaped, and a positive binding is a gain.", "known_errors": "This method missed our own marks against measurements. In r²SCAN+rVV10, dimers' binding on metals had a median error of 47% (0.09 eV; always guessing the measured median gives 34%), too strong in 6 of 14, with the right sign in 10 of 11 changes over 0.1 eV. Lone atoms' binding, nearly all on metals, had a median error of 26% (0.53 eV; always guessing the measured median gives 15%), too strong in 21 of 26, with the right sign in 48 of 62 changes over 0.1 eV. Whether the flat cluster of six is the lower gave the observed wetting in 50 of 59 pairs, and wrongly said 'wets' in 9 and 'does not wet' in 0, while guessing that metals alone are wetted gets 50. No nitride, silica or passivated face was among these. A search of twice the effort from another seed, on 25 random pairs of this sort, ended over 0.1 eV lower for 8 of 129 structures and as much higher for 1 (by at most 1.2 eV, or 11% of that one's binding against free atoms). It found 6 forms that the first hadn't, and missed 3. With a denser mesh (and a metal one layer thicker) or a wider sheet, the binding per atom of 12 clusters of four against free atoms moved by at most 0.09 eV (2%). Heaped less flat moved by at most 0.11 eV (10% of its mean size), but for one case whose new search missed the lowest heap, by 2.0 eV.", "energies_eV": {"heaped less flat, for the whole cluster (positive if flat is lower)": {"r²SCAN+rVV10": 1.56, "RPBE": 1.17, "PBEsol": 1.34}, "binding per atom, against lone adatoms": {"r²SCAN+rVV10": 0.06, "RPBE": 0.09, "PBEsol": 0.16}, "binding of the last atom, against a lone adatom": {"r²SCAN+rVV10": 0.16, "RPBE": 0.17, "PBEsol": 0.28}, "binding per atom, against free atoms": {"r²SCAN+rVV10": 4.01, "RPBE": 3.37, "PBEsol": 4.36}, "binding against two clusters, of 4 and 2 atoms": {"r²SCAN+rVV10": 0.39, "RPBE": 0.36, "PBEsol": 0.55}, "binding against two clusters, of 3 and 3 atoms": {"r²SCAN+rVV10": 0.18, "RPBE": 0.21, "PBEsol": 0.41}}, "agreement_on_the_sign": {"heaped less flat, for the whole cluster (positive if flat is lower)": "all 3 methods agree", "binding per atom, against lone adatoms": "all 3 methods agree"}, "changes_of_form": ["Of the heaped structures that r²SCAN+rVV10 followed, 4 became flat. So the one that is given may be barely stable, or a saddle."], "structures_in_r²SCAN+rVV10": {"surface_cell_ang": [[10.84, 0.0], [5.42, 9.39]], "flat": {"shape": "planar", "raised_atoms": 0, "distances_between_neighbours_ang": [2.78, 2.78, 2.78, 2.79, 2.79, 2.81, 2.86, 2.86, 2.88], "each_atom's_nearest_in_the_slab_ang": ["Ir 2.57, Ir 2.60, Ir 2.63", "Ir 2.55, Ir 2.60, Ir 2.62", "Ir 2.51, Ir 2.57, Ir 2.60", "Ir 2.57, Ir 2.58, Ir 2.65", "Ir 2.50, Ir 2.59, Ir 2.59", "Ir 2.54, Ir 2.55, Ir 2.57"], "heights_over_the_clean_slab's_highest_atom_but_H_ang": [2.13, 2.11, 2.05, 2.13, 2.05, 2.04], "largest_move_of_a_slab_atom_but_H_ang": 0.1, "bader_charge_e": 3.33, "atoms'_Hirshfeld_moments_muB": [4.3, -4.2, 4.4, -4.3, -4.4, 4.3], "moment_of_the_cell_muB": 0.0, "work_function_eV": 4.04, "binding_within_the_cluster_lifted_off_and_frozen_eV": 6.03, "binding_of_that_frozen_cluster_to_the_slab_eV": 18.04, "distance_to_its_periodic_image_ang": 5.2, "atoms_from_its_middle_ang": ["Mn 1.34 -0.82 0.04", "Mn 0.04 1.64 0.03", "Mn 2.83 1.64 -0.03", "Mn -1.44 -0.81 0.04", "Mn 0.00 -3.27 -0.04", "Mn -2.77 1.63 -0.05"], "nearest_slab_atoms_ang": ["Ir -0.01 -4.73 -2.07", "Ir 4.10 2.39 -2.06", "Ir -4.12 2.39 -2.06", "Ir 1.35 2.42 -2.01", "Ir -1.36 2.42 -2.02", "Ir -2.77 -0.01 -2.02", "Ir 1.38 -2.35 -2.02", "Ir -1.41 -2.36 -2.01", "Ir 2.73 -0.01 -2.00", "Ir -0.02 0.02 -2.04"]}, "heaped": {"shape": "three-dimensional", "raised_atoms": 1, "distances_between_neighbours_ang": [2.49, 2.55, 2.76, 2.76, 2.78, 2.81, 2.84, 2.93, 2.96, 3.07, 3.13], "each_atom's_nearest_in_the_slab_ang": ["Ir 4.05", "Ir 2.51, Ir 2.54, Ir 2.65", "Ir 2.50, Ir 2.55, Ir 2.70", "Ir 2.59, Ir 2.59, Ir 2.61", "Ir 2.58, Ir 2.59, Ir 2.64", "Ir 2.52, Ir 2.58, Ir 2.58"], "heights_over_the_clean_slab's_highest_atom_but_H_ang": [4.04, 2.06, 2.07, 2.1, 2.12, 2.05], "largest_move_of_a_slab_atom_but_H_ang": 0.11, "bader_charge_e": 2.87, "atoms'_Hirshfeld_moments_muB": [4.6, -3.9, -4.2, 4.3, 4.3, 4.3], "moment_of_the_cell_muB": 8.6, "work_function_eV": 3.7, "binding_within_the_cluster_lifted_off_and_frozen_eV": 6.77, "binding_of_that_frozen_cluster_to_the_slab_eV": 15.73, "distance_to_its_periodic_image_ang": 5.3, "atoms_from_its_middle_ang": ["Mn 0.44 -0.34 1.63", "Mn -1.08 -0.42 -0.34", "Mn 2.05 -0.44 -0.34", "Mn 0.45 -2.72 -0.31", "Mn 0.54 1.92 -0.29", "Mn -2.39 2.01 -0.36"], "nearest_slab_atoms_ang": ["Ir 3.20 0.43 -2.38", "Ir -2.33 0.38 -2.36", "Ir -3.69 2.77 -2.38", "Ir -0.97 -1.98 -2.34", "Ir 1.84 -1.99 -2.36", "Ir 0.45 0.38 -2.35", "Ir -0.90 2.79 -2.32", "Ir 1.82 2.77 -2.36", "Ir 0.43 -4.32 -2.36"]}}, "lone_adatom": {"binding_against_the_free_atom_eV": {"r²SCAN+rVV10": 3.95, "RPBE": 3.29, "PBEsol": 4.2}, "in_r²SCAN+rVV10": {"each_atom's_nearest_in_the_slab_ang": ["Ir 2.53, Ir 2.53, Ir 2.53"], "heights_over_the_clean_slab's_highest_atom_but_H_ang": [1.97], "largest_move_of_a_slab_atom_but_H_ang": 0.07, "bader_charge_e": 0.83, "atoms'_Hirshfeld_moments_muB": [4.4], "moment_of_the_cell_muB": 4.0, "work_function_eV": 4.69}}, "free_atom's_unpaired_electrons": {"r²SCAN+rVV10": 5.0, "RPBE": 5.0, "PBEsol": 5.0}, "clean_slab_in_r²SCAN+rVV10": {"work_function_eV": 5.57}, "other_runs": "Those of the lone adatom, the clean slab and the other references are in this pair's record of two atoms, and each smaller cluster's in its own.", "run_times": ["search for a cluster's structures on the learned potential PET-MAD-S v1.6.0 (70 atoms): 932 s on 8 vCPUs (AMD EPYC).", "search for a cluster's structures on the learned potential PET-OMat-S v1.0.0 (70 atoms): 227 s on 8 vCPUs (AMD EPYC).", "r²SCAN+rVV10 points of a first look at a cluster (first steps chosen on PET-MAD-S v1.6.0, corrected to them), in the DFT code, 13 runs (70 atoms): 24 to 39 s each on one H100.", "r²SCAN+rVV10 points of a first look at a cluster (first steps chosen on PET-OMat-S v1.0.0, corrected to them), in the DFT code, 10 runs (70 atoms): 21 to 45 s each on one H100.", "r²SCAN+rVV10 points that relax a cluster (first steps chosen on PET-MAD-S v1.6.0, corrected to them), in the DFT code, 6 runs (70 atoms): 32 to 73 s each on one H100.", "r²SCAN+rVV10 points that relax a cluster (first steps chosen on PET-OMat-S v1.0.0, corrected to them), in the DFT code (70 atoms): 26 s on one H100.", "r²SCAN+rVV10 points that relax a cluster, with the search for lower states (first steps chosen on PET-MAD-S v1.6.0, corrected to them), in the DFT code (70 atoms): 91 s on one H100.", "r²SCAN+rVV10 points that relax a cluster, with the search for lower states (first steps chosen on PET-OMat-S v1.0.0, corrected to them), in the DFT code (70 atoms): 88 s on one H100.", "RPBE points that relax a cluster, with the search for lower states (first steps chosen on PET-MAD-S v1.6.0, corrected to them), in the DFT code (70 atoms): 75 s on one H100.", "PBEsol points that relax a cluster, with the search for lower states (first steps chosen on PET-MAD-S v1.6.0, corrected to them), in the DFT code (70 atoms): 71 s on one H100.", "r²SCAN+rVV10 single points of a cluster lifted off its slab, with the search for lower states, in the DFT code, 2 runs (6 atoms): 24 to 25 s each on one H100.", "RPBE points that relax a cluster, with the search for lower states (first steps chosen on PET-OMat-S v1.0.0, corrected to them), in the DFT code (70 atoms): 77 s on one H100.", "PBEsol points that relax a cluster, with the search for lower states (first steps chosen on PET-OMat-S v1.0.0, corrected to them), in the DFT code (70 atoms): 65 s on one H100."]}